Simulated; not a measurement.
{"material": "Pm-3m PdCu₃(110) on R-3m KDyS₂(10-11)", "family": "metals on semiconductors and insulators", "design": {"substrate": "KDyS2", "film": "PdCu3", "fit": 1}, "method": "One abrupt interface between two stoichiometric slabs in vacuum, at 0 K, with the film strained to the substrate. Indices are on the axes of each space group's standard setting. Each crystal was relaxed beforehand in r²SCAN+rVV10 in VASP. The learned potential PET-MAD ranked its faces and endings, and with D3 chose the arrangement, and but for magnetic metals and some other magnets set the film's thinning and inner displacements and each slab's far face, which DFT holds as they are. r²SCAN+rVV10 in our DFT code (PAW, 480 eV, dipole correction) relaxed up to 6 Å on each side of the interface, and the same atoms of each slab alone, for up to three pairs of endings. The values are those of the pair with the highest work of separation less the cost of its two cuts, which is the potential's less what the bare slabs gain in DFT. Band edges are those of the unstrained bulk crystals in HSE06, plus any spin–orbit shift from r²SCAN in VASP, lined up by the atoms' potentials in each slab's middle, and followed to the interface along any field there.", "check_against_measurements": {"summary": "The barriers were compared with published measurements on 249 pairs, whatever face was measured and with a pair's two barriers related by its measured gap, and were 0.45 eV off for electrons and 0.53 for holes (root mean square), with the largest misses on wide gaps. Their differences between two substrates under one metal beat predicting none, though for electrons only narrowly without the gaps of over 5 eV, but those between two metals on one substrate didn't: they were 0.44 eV off against 0.38, though 70% of those measured at 0.2 eV or more had the right sign. The works were compared with those of 62 pairs, mostly from liquid drops on ceramics or glass and then raised by 28% (the median by which the solid metals' calculated surface energies exceed their liquids' measured surface tensions), and were 0.76 J/m² too high on average, most of all on nitrides, SiC and diamond, and their differences were worse than predicting none (1.04 against 0.54 J/m²). The dipole is unchecked. Where two metals' barriers were calculated to differ by 0.65 eV or more, the measured difference was typically a third of that, so a ranking of metals is the calculation's, and may not hold in real contacts. The 25 electron barriers that were calculated at 0.6 eV or less, with 1.5 eV or more for holes, were 0.5 eV too low on average. About a fifth of the library was added after this comparison: most of its magnets, ordered alloys and semimetals, every crystal of over 24 atoms, and those with Pr, Nd or a noble gas. Eleven electron barriers with those metals, seven of them Cr's, were then 0.77 eV off, or 0.43 without Cr on BN, which was 2.2 eV too low. Three more were stopped unfinished.", "properties": {"electron barrier": {"bar": "missed, with an error in a change of substrate of 0.63 eV, against a bar of 0.40 and 1.31 for predicting no change", "least_change_taken_as_resolved": "0.65 eV"}, "hole barrier": {"bar": "missed, with an error in a change of substrate of 0.80 eV, against a bar of 0.40 and 1.71 for predicting no change", "least_change_taken_as_resolved": "0.8 eV"}}, "failed": {"a barrier's change between two metals on one substrate": "an error of 0.44 eV, against a bar of 0.40 and 0.38 for predicting no change", "work of separation": "an error in a change of 1.04 J/m², against a bar of 0.45 and 0.54 for predicting no change"}}, "known_limit": "Against measurements of liquid metals on crystals with a gap, this method's works of separation did worse than predicting no change. They are those of ideal, clean faces, and can be many times the measured ones, above all on diamond, SiC and nitrides. Where our DFT code holds a lanthanide's 4f shell in the core, it uses pslibrary's PAW files with an added f projector. That projector was set by agreement with VASP, so a repeat in VASP isn't wholly independent.", "warnings": ["The 4f electrons of Dy are held in the core, as for a trivalent atom, by pslibrary's PAW files with an added f projector that was set by agreement with VASP.", "Nothing tests how far the two crystals would react in time, or whether this interface could be grown. Other faces, endings or oxygen contents can give very different values."], "caution": "Some of these results are doubtful; see the notes after them.", "substrate": {"formula": "KDyS2", "space_group": "R-3m", "lattice_lengths_A": [4.018, 4.018, 21.822], "face": "(10-11)", "cells_in_the_ending": 2, "outer_planes_before_relaxing": "K, S₂ at 0.8 Å, Dy₂ at 1.7 Å, S₂ at 2.6 Å", "on_the_relaxed_bare_face": "each element's outermost atom lies at a depth of 0.0 Å for K, 0.9 Å for S and 2.0 Å for Dy", "hse06_gap_eV": 3.16, "r2scan_rvv10_gap_without_spin_orbit_coupling_eV": 2.63, "spin_orbit_coupling_included": true, "bare_ionisation_energy_eV": 5.05, "bare_electron_affinity_eV": 1.89}, "film": {"formula": "PdCu3", "space_group": "Pm-3m", "lattice_lengths_A": [3.665, 3.665, 3.665], "face": "(110)", "cells_in_the_ending": 1, "outer_planes_before_relaxing": "PdCu, Cu₂ at 1.3 Å, PdCu at 2.6 Å", "on_the_relaxed_bare_face": "each element's outermost atom lies at a depth of 0.0 Å for Pd and 0.0 Å for Cu", "note": "The lattice lengths are the unstrained crystal's, and the bare levels the strained film's.", "bare_work_function_eV": 4.49}, "fit": "6 cells of PdCu₃(110) on 4 of KDyS₂(10-11), with [001] along [01-1-1], in 118.4 Å² and 216 atoms; the film is strained by +4.5% and −0.6% in the plane and −1.3% along its normal", "values": {"electron_barrier_eV": 1.1, "hole_barrier_eV": 2.06, "work_of_separation_J_per_m2": 1.06, "shortest_distance_across_A": 2.17, "interface_dipole_eV": 1.51}, "standard_errors": {}, "definitions": {"electron_barrier_eV": "The substrate's conduction edge less the Fermi level.", "hole_barrier_eV": "The Fermi level less the substrate's valence edge.", "work_of_separation_J_per_m2": "The energy to part the interface into two relaxed slabs, with the film still strained.", "shortest_distance_across_A": "The shortest distance between an atom of the substrate and one of the film.", "interface_dipole_eV": "How far joining raises the film's levels against the substrate's, from where a common vacuum level puts them."}, "search": ["the learned potential PET-MAD, with D3's dispersion, relaxed 32 placings of 2 pairs of endings, and has a work of separation of 1.15 J/m² for this one", "KDyS₂(10-11) is made neutral by a partly filled outer plane, and ends, before relaxing and in 2 cells of its face, in K, S₂ at 0.8 Å, Dy₂ at 1.7 Å, S₂ at 2.6 Å", "PdCu₃ ends, before relaxing and in one cell of its face, in PdCu, Cu₂ at 1.3 Å, PdCu at 2.6 Å", "the potential has no spin, and was given Y in place of Dy"], "other_endings": ["in the same DFT with PdCu₃ ending in Cu₂, PdCu at 1.3 Å, Cu₂ at 2.6 Å, which ranks 0.24 J/m² behind: electron barrier 0.92 eV, hole barrier 2.24 eV, dipole +1.91 eV and work of separation 0.82 J/m², with a bare work function of 4.72 eV for PdCu₃ and Cu–S nearest across (its joined cell's furthest atom, of K, moved 1.18 Å)"], "bonding": "shortest distance across 2.17 Å (Cu–S, the film's atom first); contacts within 1.17 times their covalent radii and 0.7 Å of both atoms' shortest: Cu–S 2.5 per nm² at 2.17–2.28 Å, Pd–S 3.4 per nm² at 2.44–2.50 Å, Pd–K 1.7 per nm² at 2.93–3.10 Å, Cu–K 4.2 per nm² at 2.97–3.12 Å, Pd–Dy 3.4 per nm² at 3.04–3.46 Å, Cu–Dy 1.7 per nm² at 3.10–3.37 Å", "structure": {"cell_A": [[-2.009, 7.366, 0.0], [-14.064, -7.366, 0.0], [0.0, 0.0, 46.08]], "symbols": "K S S Dy Dy S S K K S S Dy Dy S S K K S S Dy Dy S S K K S S Dy Dy S S K K S S Dy Dy S S K K S S Dy Dy S S K K S S Dy Dy S S K K S S Dy Dy S S K K S S Dy Dy S S K K S S Dy Dy S S K K S S Dy Dy S S K K S S Dy Dy S S K Cu Cu Pd Cu Cu Cu Pd Cu Cu Cu Pd Cu Cu Cu Pd Cu Cu Cu Pd Cu Cu Cu Pd Cu Cu Cu Pd Cu Cu Cu Pd Cu Cu Cu Pd Cu Cu Cu Pd Cu Cu Cu Pd Cu Cu Cu Pd Cu Cu Cu Pd Cu Cu Cu Pd Cu Cu Cu Pd Cu Cu Cu Pd Cu Cu Cu Pd Cu Cu Cu Pd Cu Cu Cu Pd Cu Cu Cu Pd Cu Cu Cu Pd Cu Cu Cu Pd Cu Cu Cu Pd Cu Cu Cu Pd Cu Cu Cu Pd Cu Cu Cu Pd Cu Cu Cu Pd Cu Cu Cu Pd Cu Cu Cu Pd Cu Cu Cu Pd Cu", "substrate_atoms": 96, "positions_from_the_learned_potential_A": [[-6.05, 4.33, 6.58], [-2.04, -0.92, 7.46], [-5.99, -0.85, 7.42], [-8.05, 0.42, 8.49], [-4.0, 0.5, 8.54], [-6.05, 2.29, 9.21], [-1.99, 2.23, 9.28], [-3.98, 4.55, 9.99], [-6.07, -2.8, 9.97], [-2.0, 6.88, 10.98], [-4.03, -0.49, 10.99], [-6.03, 1.24, 11.81], [-2.01, 1.22, 11.82], [-4.02, 2.86, 12.73], [-8.04, 2.86, 12.73], [-2.01, 5.17, 13.54], [-6.03, 5.17, 13.54], [-6.03, 0.12, 14.34], [-2.01, 0.12, 14.34], [-4.02, 1.76, 15.26], [-8.04, 1.76, 15.26], [-2.01, 3.41, 16.17], [-6.03, 3.41, 16.17], [-6.03, -1.64, 16.98], [-4.02, 5.72, 16.98], [-4.02, 0.67, 17.78], [-8.04, 0.67, 17.78], [-2.01, 2.31, 18.69], [-6.03, 2.31, 18.69], [-8.04, 3.96, 19.61], [-4.02, 3.96, 19.61], [-4.02, -1.1, 20.41], [-2.01, 6.27, 20.41], [-2.01, 1.21, 21.22], [-6.03, 1.21, 21.22], [-8.03, 2.85, 22.17], [-4.03, 2.88, 22.13], [-6.05, 4.48, 23.14], [-1.98, 4.45, 23.07], [-1.87, -0.56, 23.79], [-6.14, -0.58, 23.89], [-8.09, 1.71, 24.7], [-3.99, 1.71, 24.56], [-6.03, 3.21, 25.65], [-1.97, 3.27, 25.62], [-3.96, 4.92, 26.19], [-6.09, -2.48, 26.46], [-3.95, -0.42, 26.46], [-12.08, -3.04, 6.58], [-10.08, -0.92, 7.46], [-14.03, -0.85, 7.42], [-14.08, -6.94, 8.49], [-12.04, 0.5, 8.54], [-12.07, -5.08, 9.21], [-10.03, 2.23, 9.28], [-10.0, -2.82, 9.99], [-14.11, -2.8, 9.97], [-8.03, -0.49, 10.98], [-12.07, -0.49, 10.99], [-12.06, -6.12, 11.81], [-10.04, 1.22, 11.82], [-10.05, -4.5, 12.73], [-14.06, -4.5, 12.73], [-8.04, -2.19, 13.54], [-12.06, -2.19, 13.54], [-14.06, 0.12, 14.34], [-10.05, 0.12, 14.34], [-12.06, 1.76, 15.26], [-14.06, -5.6, 15.26], [-8.04, -3.95, 16.17], [-12.06, -3.95, 16.17], [-14.06, -1.64, 16.98], [-10.05, -1.64, 16.98], [-12.06, 0.67, 17.78], [-14.06, -6.7, 17.78], [-10.05, 2.31, 18.69], [-12.06, -5.05, 18.69], [-14.06, -3.41, 19.61], [-10.05, -3.41, 19.61], [-12.06, -1.1, 20.41], [-8.04, -1.1, 20.41], [-10.05, 1.21, 21.22], [-12.06, -6.15, 21.22], [-14.07, -4.52, 22.14], [-10.03, -4.49, 22.1], [-12.05, -2.79, 22.99], [-8.06, -2.86, 23.07], [-10.06, -0.5, 23.99], [-14.1, -0.55, 23.72], [-13.95, -5.61, 24.72], [-12.12, 1.83, 24.6], [-12.06, -3.74, 25.48], [-8.1, -4.01, 25.56], [-10.06, -2.2, 26.54], [-14.15, -2.28, 26.31], [-13.63, 0.54, 26.78], [-6.41, -1.26, 39.5], [-8.83, -1.83, 39.5], [-10.63, -0.31, 38.46], [-8.12, 0.3, 38.46], [-8.88, -1.85, 37.09], [-6.36, -1.23, 37.09], [-8.12, 0.3, 35.86], [-10.63, -0.32, 35.88], [-6.37, -1.24, 34.61], [-8.88, -1.85, 34.61], [-10.64, -0.32, 33.33], [-8.13, 0.3, 33.33], [-8.9, -1.85, 32.04], [-6.38, -1.24, 32.06], [-8.13, 0.31, 30.78], [-10.64, -0.26, 30.76], [-6.32, -1.17, 29.5], [-8.79, -1.84, 29.51], [-10.61, -0.47, 28.19], [-8.13, 0.35, 28.26], [-1.39, -0.03, 39.5], [-3.81, -0.6, 39.5], [-5.61, 0.91, 38.46], [-3.1, 1.53, 38.46], [-3.86, -0.62, 37.09], [-1.34, -0.0, 37.09], [-3.1, 1.53, 35.86], [-5.61, 0.91, 35.88], [-1.34, -0.01, 34.61], [-3.86, -0.62, 34.61], [-5.61, 0.91, 33.33], [-3.1, 1.53, 33.33], [-3.86, -0.62, 32.09], [-1.34, -0.01, 32.07], [-3.09, 1.52, 30.83], [-5.61, 0.92, 30.82], [-1.33, 0.01, 29.43], [-3.86, -0.58, 29.56], [-5.67, 1.1, 28.3], [-3.12, 1.72, 28.35], [-12.44, 1.2, 39.5], [-14.86, 0.63, 39.5], [-0.59, 2.14, 38.46], [-12.14, -4.61, 38.46], [-14.91, 0.6, 37.09], [-12.39, 1.22, 37.09], [-12.14, -4.61, 35.86], [-0.59, 2.14, 35.88], [-12.4, 1.22, 34.61], [-14.91, 0.6, 34.61], [-0.59, 2.14, 33.33], [-12.14, -4.61, 33.33], [-14.87, 0.58, 32.09], [-12.38, 1.17, 32.07], [-12.1, -4.64, 30.88], [-0.59, 2.08, 30.8], [-12.32, 1.25, 29.52], [-12.96, -6.73, 29.58], [-14.65, -5.18, 28.21], [-12.19, -4.44, 28.44], [-7.41, 2.43, 39.5], [-9.83, 1.85, 39.5], [-9.63, -4.0, 38.46], [-7.12, -3.38, 38.46], [-9.88, 1.83, 37.09], [-7.36, 2.45, 37.09], [-7.12, -3.38, 35.86], [-9.63, -4.0, 35.88], [-7.37, 2.45, 34.61], [-9.88, 1.83, 34.61], [-9.63, -4.0, 33.33], [-7.12, -3.38, 33.33], [-9.86, 1.83, 32.06], [-7.37, 2.45, 32.07], [-7.11, -3.38, 30.79], [-9.56, -4.06, 30.77], [-7.42, 2.46, 29.52], [-9.91, 1.83, 29.38], [-9.68, -3.96, 28.16], [-7.11, -3.36, 28.29], [-2.39, 3.65, 39.5], [-4.81, 3.08, 39.5], [-6.61, 4.6, 38.46], [-4.1, 5.21, 38.46], [-4.86, 3.06, 37.09], [-2.34, 3.68, 37.09], [-4.1, 5.21, 35.86], [-6.62, 4.59, 35.88], [-2.35, 3.67, 34.61], [-4.86, 3.06, 34.61], [-6.62, 4.59, 33.33], [-4.11, 5.21, 33.33], [-4.84, 3.08, 32.1], [-2.34, 3.69, 32.07], [-4.11, 5.25, 30.79], [-6.61, 4.61, 30.82], [-2.33, 3.68, 29.57], [-4.86, 3.09, 29.6], [-6.56, 4.55, 28.32], [-4.0, 5.15, 28.34], [-11.43, -2.48, 39.5], [-13.85, -3.06, 39.5], [-1.59, 5.82, 38.46], [-13.14, -0.93, 38.46], [-13.9, -3.08, 37.09], [-11.38, -2.46, 37.09], [-13.14, -0.93, 35.86], [-1.59, 5.82, 35.88], [-11.39, -2.46, 34.61], [-13.9, -3.08, 34.61], [-1.6, 5.82, 33.33], [-13.15, -0.93, 33.33], [-13.88, -3.05, 32.12], [-11.42, -2.45, 32.13], [-13.14, -0.93, 30.63], [-1.61, 5.86, 30.79], [-11.2, -2.49, 29.74], [-13.99, -3.19, 29.72], [-15.5, -1.61, 28.28], [-12.79, -1.98, 28.08]], "relaxed_positions_A": [[-6.05, 4.33, 6.58], [-2.04, -0.92, 7.46], [-5.99, -0.85, 7.42], [-8.05, 0.42, 8.49], [-4.0, 0.5, 8.54], [-6.05, 2.29, 9.21], [-1.99, 2.23, 9.28], [-3.98, 4.55, 9.99], [-6.07, -2.8, 9.97], [-2.0, 6.88, 10.98], [-4.03, -0.49, 10.99], [-6.03, 1.24, 11.81], [-2.01, 1.22, 11.82], [-4.02, 2.86, 12.73], [-8.04, 2.86, 12.73], [-2.01, 5.17, 13.54], [-6.03, 5.17, 13.54], [-6.03, 0.12, 14.34], [-2.01, 0.12, 14.34], [-4.02, 1.76, 15.26], [-8.04, 1.76, 15.26], [-2.01, 3.41, 16.17], [-6.03, 3.41, 16.17], [-6.03, -1.64, 16.98], [-4.02, 5.72, 16.98], [-4.02, 0.67, 17.78], [-8.04, 0.67, 17.78], [-2.01, 2.31, 18.69], [-6.03, 2.31, 18.69], [-8.04, 3.96, 19.61], [-4.02, 3.96, 19.61], [-4.02, -1.1, 20.41], [-2.01, 6.27, 20.41], [-2.01, 1.21, 21.22], [-6.03, 1.21, 21.22], [-8.03, 2.85, 22.16], [-4.03, 2.88, 22.13], [-6.04, 4.48, 23.14], [-1.98, 4.44, 23.08], [-1.86, -0.55, 23.81], [-6.15, -0.58, 23.88], [-8.1, 1.72, 24.67], [-3.99, 1.72, 24.56], [-6.04, 3.21, 25.63], [-1.97, 3.28, 25.64], [-3.98, 4.91, 26.19], [-6.1, -2.51, 26.45], [-3.97, -0.41, 26.45], [-12.08, -3.04, 6.58], [-10.08, -0.92, 7.46], [-14.03, -0.85, 7.42], [-14.08, -6.94, 8.49], [-12.04, 0.5, 8.54], [-12.07, -5.08, 9.21], [-10.03, 2.23, 9.28], [-10.0, -2.82, 9.99], [-14.11, -2.8, 9.97], [-8.03, -0.49, 10.98], [-12.07, -0.49, 10.99], [-12.06, -6.12, 11.81], [-10.04, 1.22, 11.82], [-10.05, -4.5, 12.73], [-14.06, -4.5, 12.73], [-8.04, -2.19, 13.54], [-12.06, -2.19, 13.54], [-14.06, 0.12, 14.34], [-10.05, 0.12, 14.34], [-12.06, 1.76, 15.26], [-14.06, -5.6, 15.26], [-8.04, -3.95, 16.17], [-12.06, -3.95, 16.17], [-14.06, -1.64, 16.98], [-10.05, -1.64, 16.98], [-12.06, 0.67, 17.78], [-14.06, -6.7, 17.78], [-10.05, 2.31, 18.69], [-12.06, -5.05, 18.69], [-14.06, -3.41, 19.61], [-10.05, -3.41, 19.61], [-12.06, -1.1, 20.41], [-8.04, -1.1, 20.41], [-10.05, 1.21, 21.22], [-12.06, -6.15, 21.22], [-14.07, -4.52, 22.14], [-10.04, -4.5, 22.09], [-12.06, -2.8, 22.97], [-8.06, -2.86, 23.06], [-10.07, -0.49, 23.96], [-14.11, -0.55, 23.7], [-13.95, -5.6, 24.72], [-12.13, 1.83, 24.58], [-12.05, -3.73, 25.45], [-8.11, -3.99, 25.53], [-10.06, -2.21, 26.48], [-14.15, -2.26, 26.28], [-13.59, 0.54, 26.78], [-6.39, -1.25, 39.52], [-8.82, -1.83, 39.52], [-10.62, -0.31, 38.48], [-8.11, 0.3, 38.48], [-8.87, -1.85, 37.11], [-6.35, -1.23, 37.11], [-8.11, 0.3, 35.88], [-10.62, -0.31, 35.9], [-6.35, -1.23, 34.63], [-8.86, -1.85, 34.63], [-10.62, -0.31, 33.35], [-8.11, 0.3, 33.35], [-8.89, -1.85, 32.06], [-6.37, -1.24, 32.08], [-8.12, 0.31, 30.8], [-10.64, -0.25, 30.77], [-6.33, -1.17, 29.53], [-8.79, -1.85, 29.54], [-10.6, -0.51, 28.22], [-8.14, 0.34, 28.3], [-1.37, -0.03, 39.52], [-3.79, -0.6, 39.52], [-5.6, 0.92, 38.48], [-3.08, 1.53, 38.48], [-3.84, -0.62, 37.11], [-1.32, -0.0, 37.11], [-3.08, 1.53, 35.88], [-5.6, 0.91, 35.9], [-1.33, -0.01, 34.63], [-3.84, -0.62, 34.63], [-5.6, 0.91, 33.35], [-3.09, 1.53, 33.35], [-3.85, -0.62, 32.1], [-1.33, -0.01, 32.08], [-3.09, 1.52, 30.84], [-5.61, 0.93, 30.83], [-1.32, 0.0, 29.44], [-3.85, -0.59, 29.57], [-5.66, 1.08, 28.32], [-3.12, 1.68, 28.38], [-12.42, 1.2, 39.52], [-14.84, 0.63, 39.52], [-0.57, 2.14, 38.48], [-12.12, -4.61, 38.48], [-14.89, 0.6, 37.11], [-12.37, 1.23, 37.11], [-12.13, -4.61, 35.88], [-0.57, 2.14, 35.9], [-12.38, 1.22, 34.63], [-14.89, 0.61, 34.63], [-0.58, 2.14, 33.35], [-12.13, -4.61, 33.35], [-14.87, 0.57, 32.09], [-12.38, 1.18, 32.08], [-12.1, -4.64, 30.89], [-0.58, 2.08, 30.81], [-12.32, 1.26, 29.53], [-12.95, -6.73, 29.57], [-14.67, -5.18, 28.2], [-12.2, -4.46, 28.46], [-7.4, 2.43, 39.52], [-9.82, 1.86, 39.52], [-9.61, -4.0, 38.48], [-7.1, -3.38, 38.48], [-9.87, 1.83, 37.11], [-7.35, 2.45, 37.11], [-7.1, -3.38, 35.88], [-9.61, -4.0, 35.9], [-7.36, 2.45, 34.63], [-9.87, 1.83, 34.63], [-9.62, -4.0, 33.35], [-7.11, -3.38, 33.35], [-9.86, 1.83, 32.07], [-7.36, 2.45, 32.09], [-7.11, -3.39, 30.8], [-9.56, -4.06, 30.78], [-7.41, 2.46, 29.55], [-9.92, 1.83, 29.4], [-9.69, -3.94, 28.16], [-7.1, -3.36, 28.3], [-2.38, 3.66, 39.52], [-4.8, 3.08, 39.52], [-6.6, 4.6, 38.48], [-4.09, 5.21, 38.48], [-4.85, 3.06, 37.11], [-2.33, 3.68, 37.11], [-4.09, 5.21, 35.88], [-6.6, 4.6, 35.9], [-2.33, 3.68, 34.63], [-4.85, 3.06, 34.63], [-6.6, 4.6, 33.35], [-4.09, 5.21, 33.35], [-4.83, 3.08, 32.11], [-2.33, 3.69, 32.08], [-4.1, 5.24, 30.81], [-6.6, 4.61, 30.83], [-2.34, 3.68, 29.58], [-4.86, 3.09, 29.61], [-6.56, 4.54, 28.32], [-4.01, 5.14, 28.36], [-11.42, -2.48, 39.52], [-13.84, -3.05, 39.52], [-1.58, 5.83, 38.48], [-13.13, -0.93, 38.48], [-13.89, -3.08, 37.11], [-11.37, -2.46, 37.11], [-13.13, -0.93, 35.88], [-1.58, 5.82, 35.9], [-11.38, -2.46, 34.63], [-13.89, -3.08, 34.63], [-1.58, 5.82, 33.35], [-13.13, -0.93, 33.35], [-13.88, -3.05, 32.13], [-11.4, -2.45, 32.14], [-13.13, -0.93, 30.65], [-1.6, 5.87, 30.79], [-11.22, -2.49, 29.75], [-14.0, -3.19, 29.72], [-15.52, -1.62, 28.26], [-12.78, -2.04, 28.04]], "largest_force_eV_per_A": 0.048}, "notes_on_the_results": {"warnings": ["KDyS₂'s bare levels, and so the dipole, are those of its partly filled plane, and may be far from a real surface's. So may the line-up, where the crystals hardly bond.", "The joined cell has rearranged, moving an atom of K in KDyS₂ by 1.7 Å, and another search could end elsewhere."]}, "run_times": ["structure search with the learned potential PET-MAD and D3 (216 atoms): 461 s on 16 vCPUs (AMD EPYC).", "r²SCAN+rVV10 potentials and edges of a bulk crystal in our DFT code (4 atoms): 7 s on 16 vCPUs (AMD EPYC).", "HSE06 band edges of a bulk crystal in our DFT code (4 atoms): 57 s on 16 vCPUs (AMD EPYC).", "r²SCAN+rVV10 relaxation of a slab in our DFT code, 5 runs (96 to 216 atoms): 126 to 1,383 s each on 16 vCPUs (AMD EPYC, Intel Xeon).", "r²SCAN+rVV10 single point of a slab in our DFT code, 2 runs (216 atoms): 517 to 628 s each on 60 vCPUs (Intel Xeon).", "r²SCAN+rVV10 single point of a slab in our DFT code, 3 runs (96 to 120 atoms): 69 to 79 s each on 16 vCPUs (AMD EPYC)."]}